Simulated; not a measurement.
{"material": "P2₁/m Zn₃Mo₂O₉(001) on I4₁/a CaWO₄(001)", "family": "junctions of semiconductors and insulators", "design": {"substrate": "CaWO4", "film": "Zn3Mo2O9", "fit": 1}, "method": "One abrupt interface between two stoichiometric slabs in vacuum, at 0 K, with the film strained to the substrate. Indices are on the axes of each space group's standard setting. Each crystal was relaxed beforehand in r²SCAN+rVV10 in VASP. The learned potential PET-MAD ranked its faces and endings, and with D3 chose the arrangement, and but for magnetic metals and some other magnets set the film's thinning and inner displacements and each slab's far face, which DFT holds as they are. r²SCAN+rVV10 in our DFT code (PAW, 480 eV, dipole correction) relaxed up to 6 Å on each side of the interface, and the same atoms of each slab alone, for up to three pairs of endings. The values are those of the pair with the highest work of separation less the cost of its two cuts, which is the potential's less what the bare slabs gain in DFT. Band edges are those of the unstrained bulk crystals in HSE06, plus any spin–orbit shift from r²SCAN in VASP, lined up by the atoms' potentials in each slab's middle, and followed to the interface along any field there.", "check_against_measurements": {"summary": "The valence offsets were compared with published measurements on 103 pairs, whatever face was measured, and the conduction offsets on 40, many of them derived from measured gaps. They were 0.91 and 0.93 eV off (root mean square). Half of the valence offsets were within 0.38 eV, but 19 missed by over 1 eV, and the worst by 3.9 eV. Sorted afterwards, those with a face that is said to be made neutral by a partly filled plane, or with a warning of a field, did no better than predicting no change, and those with a gap of over 6 eV were about 1.2 eV off. The work and the dipole are unchecked. About a fifth of the library was added after this comparison: most of its magnets, ordered alloys and semimetals, every crystal of over 24 atoms, and those with Pr, Nd or a noble gas.", "properties": {"valence offset": {"bar": "missed, with a mean error in a change of 0.92 eV, against a bar of 0.35 and 1.76 for predicting no change", "least_change_taken_as_resolved": "0.95 eV"}, "conduction offset": {"bar": "missed, with a mean error in a change of 0.70 eV, against a bar of 0.35 and 1.42 for predicting no change", "least_change_taken_as_resolved": "0.95 eV"}}}, "known_limit": "Our DFT code often warns that a k-mesh, which is shifted off Γ, lacks the crystal's symmetry. For 107 bulk crystals with that warning, the HSE06 gaps were within 0.1 eV of VASP's. Its effect on the slabs is untested.", "warnings": ["Only those faces of Zn₃Mo₂O₉ that have small cells were tried, so it may have one of lower energy.", "Nothing tests how far the two crystals would react in time, or whether this interface could be grown. Other faces, endings or oxygen contents can give very different values."], "substrate": {"formula": "CaWO4", "space_group": "I4_1/a", "lattice_lengths_A": [5.222, 5.222, 11.258], "face": "(001)", "cells_in_the_ending": 1, "outer_planes_before_relaxing": "O₂, CaW at 1.0 Å, O₂ at 2.0 Å, O₂ at 2.8 Å", "on_the_relaxed_bare_face": "each element's outermost atom lies at a depth of 0.0 Å for O, 1.0 Å for W and 1.0 Å for Ca", "hse06_gap_eV": 5.58, "r2scan_rvv10_gap_without_spin_orbit_coupling_eV": 4.54, "spin_orbit_coupling_included": true, "bare_ionisation_energy_eV": 8.59, "bare_electron_affinity_eV": 3.0}, "film": {"formula": "Zn3Mo2O9", "space_group": "P2_1/m", "lattice_lengths_A": [7.721, 7.091, 8.348], "face": "(001)", "cells_in_the_ending": 1, "outer_planes_before_relaxing": "Zn₂O₂, O at 1.2 Å, Zn₂O₄ at 1.6 Å, Mo₂O at 2.1 Å", "on_the_relaxed_bare_face": "each element's outermost atom lies at a depth of 0.0 Å for O, 0.2 Å for Zn and 2.1 Å for Mo", "note": "The lattice lengths are the unstrained crystal's, and the bare levels the strained film's.", "hse06_gap_eV": 4.4, "r2scan_rvv10_gap_without_spin_orbit_coupling_eV": 3.17, "spin_orbit_coupling_included": true, "bare_ionisation_energy_eV": 7.29, "bare_electron_affinity_eV": 2.89}, "fit": "1 cell of Zn₃Mo₂O₉(001) on 2 of CaWO₄(001), with [010] along [110], in 54.5 Å² and 168 atoms; the film is strained by +4.1% and −4.4% in the plane and −0.2% along its normal", "values": {"valence_offset_eV": 1.15, "conduction_offset_eV": -0.02, "work_of_separation_J_per_m2": 1.07, "shortest_distance_across_A": 2.13, "interface_dipole_eV": -0.14, "alignment": "between types I and II, as the two conduction edges are nearly level"}, "standard_errors": {}, "definitions": {"valence_offset_eV": "The film's valence edge less the substrate's.", "conduction_offset_eV": "The film's conduction edge less the substrate's.", "work_of_separation_J_per_m2": "The energy to part the interface into two relaxed slabs, with the film still strained.", "shortest_distance_across_A": "The shortest distance between an atom of the substrate and one of the film.", "interface_dipole_eV": "How far joining raises the film's levels against the substrate's, from where a common vacuum level puts them."}, "search": ["the learned potential PET-MAD, with D3's dispersion, relaxed 96 placings of 3 pairs of endings, and has a work of separation of 1.06 J/m² for this one", "CaWO₄ ends, before relaxing and in one cell of its face, in O₂, CaW at 1.0 Å, O₂ at 2.0 Å, O₂ at 2.8 Å", "Zn₃Mo₂O₉ ends, before relaxing and in one cell of its face, in Zn₂O₂, O at 1.2 Å, Zn₂O₄ at 1.6 Å, Mo₂O at 2.1 Å"], "other_endings": ["in the same DFT with Zn₃Mo₂O₉ ending in O, Zn₂O₄ at 0.4 Å, Mo₂O at 0.9 Å, O₂ at 2.4 Å, which ranks 0.08 J/m² behind: valence offset +1.42 eV, conduction offset +0.24 eV, dipole +0.58 eV and work of separation 0.99 J/m², with a bare ionisation energy of 7.75 eV for Zn₃Mo₂O₉ and Zn–O nearest across (its joined cell's furthest atom, of O, moved 1.60 Å; less sure, for a rearranged joined cell)", "in the same DFT with Zn₃Mo₂O₉ ending in O₂, Mo₂O at 1.9 Å, Zn₂O₄ at 2.4 Å, O at 2.8 Å (the cut goes through a plane of O₃, and leaves it partly filled, with O₂), which ranks 0.26 J/m² behind: valence offset +0.73 eV, conduction offset −0.45 eV, dipole +1.42 eV and work of separation 0.71 J/m², with a bare ionisation energy of 9.28 eV for Zn₃Mo₂O₉ and Zn–O nearest across (its joined cell's furthest atom, of O, moved 1.65 Å; less sure, for a rearranged joined cell and the start of a reaction or of mixing)"], "bonding": "shortest distance across 2.13 Å (Zn–O, the film's atom first); contacts within 1.17 times their covalent radii and 0.7 Å of both atoms' shortest: Zn–O 3.7 per nm² at 2.13–2.14 Å, O–Ca 3.7 per nm² at 2.33–2.34 Å", "structure": {"cell_A": [[5.222, 5.222, 0.0], [-5.222, 5.222, 0.0], [0.0, 0.0, 56.0]], "symbols": "O O Ca W O O O O Ca W O O O O Ca W O O O O Ca W O O O O Ca W O O O O Ca W O O O O Ca W O O O O Ca W O O O O Ca W O O O O Ca W O O O O Ca W O O O O Ca W O O O O Ca W O O O O Ca W O O O O O Zn O O Zn O Mo Mo O O O O Mo Mo O Zn O O Zn O O O O Zn Zn O O O O Zn O O Zn O Mo Mo O O O O Mo Mo O Zn O O Zn O O O O Zn Zn O O O O Zn O O Zn O Mo Mo O O O O Mo Mo O Zn O O Zn O O O O Zn Zn O", "substrate_atoms": 84, "positions_from_the_learned_potential_A": [[0.89, 4.07, 7.49], [-0.89, 6.39, 7.49], [2.61, 2.61, 8.5], [5.22, 5.23, 8.47], [3.93, 4.31, 9.37], [-3.93, 6.13, 9.37], [1.25, 3.47, 10.29], [-1.25, 6.97, 10.29], [-2.61, 5.22, 11.23], [-0.0, 2.61, 11.23], [-0.82, 9.08, 12.21], [0.82, 1.36, 12.21], [-1.79, 6.57, 13.1], [1.79, 3.87, 13.1], [0.0, 0.0, 14.08], [2.61, 2.61, 14.08], [1.35, 1.79, 15.05], [-1.35, 8.65, 15.05], [-1.35, 6.04, 15.91], [1.35, 4.4, 15.91], [0.0, 2.61, 16.89], [-2.61, 5.22, 16.89], [-3.43, 6.48, 17.87], [3.43, 3.96, 17.87], [0.82, 3.96, 18.73], [-0.82, 6.48, 18.73], [2.61, 2.61, 19.71], [0.0, 0.0, 19.71], [3.96, 4.4, 20.68], [-3.96, 6.04, 20.68], [1.24, 3.43, 21.56], [-1.25, 7.01, 21.58], [-2.61, 5.22, 22.55], [-0.0, 2.61, 22.54], [-0.88, 9.06, 23.53], [0.86, 1.37, 23.51], [-1.71, 6.52, 24.42], [1.7, 3.9, 24.33], [5.18, 5.21, 25.4], [2.58, 2.61, 25.24], [1.4, 1.75, 26.25], [-1.53, 8.71, 26.29], [0.89, 9.29, 7.49], [-0.89, 1.17, 7.49], [2.61, 7.83, 8.5], [-0.0, 5.23, 8.47], [-1.29, 4.31, 9.37], [1.29, 6.13, 9.37], [1.25, 8.69, 10.29], [-1.25, 1.75, 10.29], [2.61, 5.22, 11.23], [-0.0, 7.83, 11.23], [-0.82, 3.86, 12.21], [0.82, 6.58, 12.21], [3.43, 6.57, 13.1], [-3.43, 3.87, 13.1], [0.0, 5.22, 14.08], [2.61, 7.83, 14.08], [1.35, 7.01, 15.05], [-1.35, 3.43, 15.05], [3.87, 6.04, 15.91], [-3.87, 4.4, 15.91], [-0.0, 7.83, 16.89], [2.61, 5.22, 16.89], [1.79, 6.48, 17.87], [-1.79, 3.96, 17.87], [0.82, 9.18, 18.73], [-0.82, 1.26, 18.73], [2.61, 7.83, 19.71], [0.0, 5.22, 19.71], [-1.26, 4.4, 20.68], [1.26, 6.04, 20.68], [1.25, 8.66, 21.58], [-1.24, 1.79, 21.56], [2.61, 5.22, 22.52], [-0.0, 7.83, 22.55], [-0.88, 3.84, 23.51], [0.87, 6.61, 23.52], [3.49, 6.51, 24.36], [-3.51, 3.92, 24.41], [0.03, 5.22, 25.4], [2.62, 7.83, 25.24], [1.48, 6.99, 26.29], [-1.41, 3.45, 26.25], [3.74, 6.64, 48.51], [-1.33, 4.6, 48.09], [0.8, 6.57, 48.02], [-2.29, 2.98, 47.84], [-3.94, 5.87, 48.08], [-0.84, 9.1, 48.02], [-2.89, 7.42, 47.67], [1.45, 3.79, 48.07], [4.8, 5.51, 47.63], [0.31, 5.03, 47.46], [2.3, 8.09, 46.09], [-2.01, 7.22, 46.02], [4.59, 5.82, 45.89], [0.31, 4.96, 45.68], [2.28, 8.15, 44.33], [-2.33, 7.56, 44.31], [-4.12, 4.14, 43.93], [4.93, 5.45, 44.05], [1.22, 1.95, 43.9], [3.24, 4.03, 43.92], [0.07, 5.17, 43.8], [-1.35, 3.43, 43.7], [1.79, 6.59, 43.65], [-1.25, 6.55, 43.37], [4.42, 6.01, 42.28], [2.61, 5.2, 42.23], [-0.0, 2.59, 42.24], [0.8, 4.39, 42.19], [1.24, 9.06, 41.1], [1.37, 1.74, 40.76], [3.35, 3.88, 40.73], [-0.02, 0.02, 40.7], [-1.21, 3.3, 40.58], [2.03, 6.38, 40.56], [0.19, 4.97, 40.47], [-1.05, 6.41, 40.34], [2.34, 8.08, 40.15], [-2.34, 7.55, 40.02], [5.12, 5.31, 38.8], [0.59, 4.61, 38.63], [2.04, 8.37, 38.44], [-2.49, 7.66, 38.26], [4.97, 5.43, 37.05], [0.29, 4.91, 36.92], [3.69, 6.58, 36.73], [-2.78, 2.79, 36.59], [-1.38, 4.47, 36.48], [0.61, 6.6, 36.5], [-2.56, 7.75, 36.36], [-3.96, 6.02, 36.31], [-0.73, 9.1, 36.33], [1.38, 3.92, 35.96], [1.83, 8.59, 34.88], [0.02, 7.79, 34.83], [-2.59, 5.18, 34.83], [-1.79, 6.98, 34.78], [3.87, 6.42, 33.7], [-1.22, 4.32, 33.35], [0.76, 6.47, 33.33], [-2.61, 2.61, 33.3], [-3.8, 5.89, 33.18], [-0.56, 8.97, 33.16], [-2.4, 7.56, 33.07], [1.58, 3.77, 32.93], [4.97, 5.44, 32.74], [0.3, 4.91, 32.61], [-2.93, 2.96, 31.44], [-1.95, 7.09, 31.25], [4.68, 5.74, 31.03], [0.14, 5.03, 30.87], [-2.87, 2.88, 29.69], [-2.28, 7.44, 29.55], [-4.01, 4.04, 29.02], [-0.16, 0.16, 29.17], [1.24, 1.88, 29.18], [3.34, 3.91, 29.23], [0.11, 5.13, 28.98], [-1.25, 3.31, 29.11], [1.88, 6.48, 29.15], [-1.27, 6.41, 28.54], [4.37, 5.98, 27.48], [2.65, 5.16, 27.65], [-0.0, 2.59, 27.58], [0.91, 4.39, 27.41]], "relaxed_positions_A": [[0.89, 4.07, 7.49], [-0.89, 6.39, 7.49], [2.61, 2.61, 8.5], [5.22, 5.23, 8.47], [3.93, 4.31, 9.37], [-3.93, 6.13, 9.37], [1.25, 3.47, 10.29], [-1.25, 6.97, 10.29], [-2.61, 5.22, 11.23], [-0.0, 2.61, 11.23], [-0.82, 9.08, 12.21], [0.82, 1.36, 12.21], [-1.79, 6.57, 13.1], [1.79, 3.87, 13.1], [0.0, 0.0, 14.08], [2.61, 2.61, 14.08], [1.35, 1.79, 15.05], [-1.35, 8.65, 15.05], [-1.35, 6.04, 15.91], [1.35, 4.4, 15.91], [0.0, 2.61, 16.89], [-2.61, 5.22, 16.89], [-3.43, 6.48, 17.87], [3.43, 3.96, 17.87], [0.82, 3.96, 18.73], [-0.82, 6.48, 18.73], [2.61, 2.61, 19.71], [0.0, 0.0, 19.71], [3.96, 4.4, 20.68], [-3.96, 6.04, 20.68], [1.23, 3.44, 21.54], [-1.24, 7.0, 21.56], [-2.61, 5.22, 22.53], [0.0, 2.61, 22.54], [-0.89, 9.05, 23.52], [0.89, 1.38, 23.5], [-1.7, 6.54, 24.37], [1.68, 3.89, 24.29], [5.18, 5.21, 25.38], [2.58, 2.61, 25.19], [1.42, 1.74, 26.22], [-1.55, 8.71, 26.26], [0.89, 9.29, 7.49], [-0.89, 1.17, 7.49], [2.61, 7.83, 8.5], [-0.0, 5.23, 8.47], [-1.29, 4.31, 9.37], [1.29, 6.13, 9.37], [1.25, 8.69, 10.29], [-1.25, 1.75, 10.29], [2.61, 5.22, 11.23], [-0.0, 7.83, 11.23], [-0.82, 3.86, 12.21], [0.82, 6.58, 12.21], [3.43, 6.57, 13.1], [-3.43, 3.87, 13.1], [0.0, 5.22, 14.08], [2.61, 7.83, 14.08], [1.35, 7.01, 15.05], [-1.35, 3.43, 15.05], [3.87, 6.04, 15.91], [-3.87, 4.4, 15.91], [0.0, 7.83, 16.89], [2.61, 5.22, 16.89], [1.79, 6.48, 17.87], [-1.79, 3.96, 17.87], [0.82, 9.18, 18.73], [-0.82, 1.26, 18.73], [2.61, 7.83, 19.71], [0.0, 5.22, 19.71], [-1.26, 4.4, 20.68], [1.26, 6.04, 20.68], [1.23, 8.66, 21.56], [-1.23, 1.78, 21.54], [2.61, 5.22, 22.51], [-0.0, 7.83, 22.55], [-0.9, 3.83, 23.5], [0.89, 6.61, 23.52], [3.52, 6.52, 24.31], [-3.53, 3.92, 24.37], [0.03, 5.22, 25.38], [2.62, 7.83, 25.19], [1.52, 6.98, 26.26], [-1.42, 3.45, 26.23], [3.74, 6.64, 48.49], [-1.32, 4.6, 48.07], [0.81, 6.57, 48.0], [-2.28, 2.97, 47.82], [-3.93, 5.87, 48.06], [-0.84, 9.1, 48.0], [-2.88, 7.42, 47.65], [1.45, 3.79, 48.05], [4.8, 5.5, 47.61], [0.31, 5.03, 47.44], [2.31, 8.09, 46.07], [-2.01, 7.21, 46.0], [4.6, 5.81, 45.87], [0.31, 4.96, 45.66], [2.29, 8.15, 44.31], [-2.32, 7.56, 44.29], [-4.12, 4.14, 43.91], [4.94, 5.45, 44.03], [1.22, 1.95, 43.88], [3.25, 4.03, 43.9], [0.07, 5.17, 43.78], [-1.35, 3.42, 43.68], [1.8, 6.58, 43.63], [-1.25, 6.55, 43.35], [4.43, 6.0, 42.26], [2.62, 5.19, 42.21], [0.0, 2.58, 42.22], [0.81, 4.39, 42.17], [1.24, 9.05, 41.08], [1.38, 1.73, 40.74], [3.36, 3.88, 40.71], [-0.02, 0.02, 40.68], [-1.2, 3.3, 40.57], [2.04, 6.38, 40.54], [0.19, 4.97, 40.45], [-1.05, 6.4, 40.32], [2.35, 8.07, 40.13], [-2.33, 7.54, 40.0], [5.13, 5.31, 38.78], [0.6, 4.61, 38.61], [2.05, 8.37, 38.42], [-2.48, 7.66, 38.24], [4.98, 5.43, 37.03], [0.3, 4.9, 36.9], [3.7, 6.58, 36.71], [-2.78, 2.78, 36.57], [-1.38, 4.46, 36.46], [0.62, 6.6, 36.48], [-2.55, 7.74, 36.34], [-3.95, 6.01, 36.29], [-0.72, 9.1, 36.31], [1.39, 3.91, 35.94], [1.84, 8.59, 34.86], [0.03, 7.78, 34.81], [-2.58, 5.17, 34.81], [-1.78, 6.97, 34.76], [3.88, 6.42, 33.68], [-1.21, 4.32, 33.33], [0.77, 6.47, 33.31], [-2.61, 2.61, 33.28], [-3.79, 5.89, 33.16], [-0.55, 8.97, 33.14], [-2.39, 7.56, 33.05], [1.59, 3.77, 32.91], [4.98, 5.44, 32.72], [0.3, 4.91, 32.59], [-2.92, 2.95, 31.42], [-1.95, 7.09, 31.22], [4.69, 5.74, 31.01], [0.14, 5.04, 30.85], [-2.87, 2.88, 29.67], [-2.28, 7.44, 29.53], [-4.01, 4.04, 29.02], [-0.17, 0.16, 29.15], [1.24, 1.89, 29.16], [3.32, 3.92, 29.2], [0.11, 5.13, 28.96], [-1.25, 3.3, 29.09], [1.89, 6.48, 29.13], [-1.27, 6.42, 28.5], [4.37, 5.98, 27.45], [2.64, 5.17, 27.63], [0.0, 2.59, 27.56], [0.9, 4.4, 27.38]], "largest_force_eV_per_A": 0.045}, "run_times": ["structure search with the learned potential PET-MAD and D3 (168 atoms): 619 s on 16 vCPUs (AMD EPYC).", "r²SCAN+rVV10 potentials and edges of a bulk crystal in our DFT code, 2 runs (12 to 28 atoms): 8 to 9 s each on 16 vCPUs (AMD EPYC, Intel Xeon).", "HSE06 band edges of a bulk crystal in our DFT code (12 atoms): 14 s on 16 vCPUs (AMD EPYC).", "HSE06 band edges of a bulk crystal in our DFT code (28 atoms): 12 s on 60 vCPUs (AMD EPYC).", "r²SCAN+rVV10 relaxation of a slab in our DFT code, 7 runs (84 to 168 atoms): 101 to 721 s each on 16 vCPUs (Intel Xeon).", "r²SCAN+rVV10 single point of a slab in our DFT code, 7 runs (84 to 168 atoms): 78 to 402 s each on 16 vCPUs (Intel Xeon)."]}